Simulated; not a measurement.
{"property": "segregation of a dopant, solute or vacancy to a planar fault", "host": "CdSe", "host_structure": "wurtzite", "fault": "I2 stacking fault on (0 0 0 1)", "guest": "N on a site of Se, at a charge of −1", "series": ["Guests on sites of Se at the I2 stacking fault on (0 0 0 1) in wurtzite CdSe"], "definition": "A segregation energy is that of the cell with the guest at a site, less that with it at the reference, 13.7 Å from the fault's middle. A negative one means that the fault binds the guest. The cell has a uniform background of opposite charge, and no free carriers. The record is for this charge alone, which needn't be the stable one. The fault is polar: in r²SCAN an electron's potential energy steps by −0.051 eV across it, as the height rises towards the cation face. So a negative guest lies 0.051 eV higher anywhere below the fault, until free carriers screen the step. Its energies are shifted to count from the crystal on the other side, with the repeated cell's own field taken out. Every method takes r²SCAN's step, so they agree more than they otherwise would. ", "method": "r²SCAN in VASP 6.6.1, with plane waves and PAW, in a fixed periodic cell of 192 sites, in which the faults lie 28 Å apart and the guest 15.1 Å from its images. The learned potential PET-MAD, which knows no charge, relaxed 20 starts, with the guest or its neighbours pushed off each site. r²SCAN relaxed every atom, from each ideal site, shaken and without symmetry. It took the PAW files Se, Cd and N, and our own optimiser moved the atoms. Any Bader charges are critic2's, on VASP's grid, and any moments are within the PAW spheres. The plane waves had a cutoff of 500 eV, with Gaussian smearing of 0.01 eV, and energies are taken to zero width. The k-mesh was 2×2×1, shifted off Γ. Each final structure was run with and without spin, unless it had closed shells and a gap of over 0.4 eV, and the lower state kept. HSE06 and PBEsol repeated the main sites as single points on r²SCAN's structures, at 500 and 500 eV. The structures were scaled by 0.992 for PBEsol, which brings the pure host to that functional's own volume. HSE06 began from r²SCAN's spin, at the one k-point (¼, ¼, ¼) and with a coarser grid for the orbitals, and its energies add r²SCAN's change from those to its own mesh and grid. There is no spin–orbit coupling, and no vibration or temperature. Neighbours are listed out to 3.24 Å, or to 1.22 times the nearest one's distance if that is more. The clean fault's and the perfect crystal's values are from smaller cells, with their own meshes and cutoffs. VASP's warning BRMIX is harmless where it comes from starting a charged cell with neutral atoms' densities.", "known_errors": "No segregation energy has been checked against a measurement. Wider or longer cells moved ten guests' energies by 0.003 eV (3%) on average, and at most by 0.019. A search with about three times the starts, and harder shakes, changed one of 32 cases drawn at random by over 0.01 eV: an interstitial H, by 0.08. None of those guests had a lone pair. Any checks and tests that are quoted were made in another program, our DFT code, on like cells. On 33 cases in semiconductors, the two programs' segregation energies differed on average by 0.005 eV (2%) in r²SCAN and 0.004 (2%) in HSE06, and at most by 0.04 of 1.5 eV.", "segregation_energy_on_the_site_nearest_the_fault's_middle_eV": {"r2SCAN": 0.028, "HSE06": 0.034, "PBEsol": 0.025}, "agreement": "The methods agree on the sign. They span 0.009, or 31% of their mean size.", "lowest_site_near_the_fault": {"height_ang": 3.1, "segregation_energy_eV": {"r2SCAN": 0.009, "HSE06": 0.013, "PBEsol": 0.009}}, "sites": [{"height_ang": -0.44, "segregation_energy_eV": {"r2SCAN": 0.028, "HSE06": 0.034, "PBEsol": 0.025}, "r2SCAN": {"without_the_guest": {"stacking": "cubic", "neighbours_ang": "4 Cd at 2.660"}, "neighbours_ang": "4 Cd at 2.180", "move_off_the_site_ang": 0.01, "bader_charge_e": -1.3, "gap_on_a_mesh_that_misses_the_band_edges_eV": 1.64}}, {"height_ang": 3.1, "segregation_energy_eV": {"r2SCAN": 0.009, "HSE06": 0.013, "PBEsol": 0.009}, "r2SCAN": {"without_the_guest": {"stacking": "cubic", "neighbours_ang": "4 Cd at 2.662"}, "neighbours_ang": "4 Cd at 2.181", "move_off_the_site_ang": 0.01, "bader_charge_e": -1.3, "gap_on_a_mesh_that_misses_the_band_edges_eV": 1.65}}, {"height_ang": -3.98, "segregation_energy_eV": {"r2SCAN": 0.045}, "r2SCAN": {"without_the_guest": {"stacking": "hexagonal", "neighbours_ang": "3 Cd at 2.658, 1 Cd at 2.664"}, "neighbours_ang": "4 Cd at 2.180", "move_off_the_site_ang": 0.0, "bader_charge_e": -1.3, "gap_on_a_mesh_that_misses_the_band_edges_eV": 1.6}}, {"height_ang": -11.07, "segregation_energy_eV": {"r2SCAN": 0.051}, "r2SCAN": {"without_the_guest": {"stacking": "hexagonal", "neighbours_ang": "4 Cd at 2.661"}, "neighbours_ang": "4 Cd at 2.182", "move_off_the_site_ang": 0.01, "bader_charge_e": -1.3, "gap_on_a_mesh_that_misses_the_band_edges_eV": 1.58}}, {"height_ang": 13.74, "role": "the reference", "stands_at_eV": 0.0, "r2SCAN": {"without_the_guest": {"stacking": "hexagonal", "neighbours_ang": "4 Cd at 2.661"}, "neighbours_ang": "4 Cd at 2.181", "move_off_the_site_ang": 0.01, "bader_charge_e": -1.3, "gap_on_a_mesh_that_misses_the_band_edges_eV": 1.59}}], "clean_fault_r2SCAN": {"energy_mJ_per_m2": 1.7, "expansion_along_the_normal_ang": 0.0, "volume_for_each_site_ang3": 29.0}, "perfect_crystal_r2SCAN": {"space_group": "P6_3mc (186)", "unstrained_cell_to_which_the_indices_refer": {"a_ang": 4.347, "b_ang": 4.347, "c_ang": 7.089, "alpha": 90.0, "beta": 90.0, "gamma": 120.0}, "bulk_modulus_at_fixed_shape_and_sites_GPa": 52, "unstrained_gap_on_its_own_denser_mesh_eV": 1.08}, "structures_r2SCAN": {"about": "The atoms are those nearest the guest, in Å from it, with z along the fault's normal.", "cell_ang": [[13.04, -7.529, 0.0], [0.0, 15.057, 0.0], [-2.173, -1.255, 28.355]], "at_a_height_of_-0.44_ang": ["N 0.000 0.000 0.000", "Cd -1.783 1.028 0.715", "Cd -0.001 0.002 -2.180", "Cd 1.783 1.030 0.714", "Cd -0.001 -2.060 0.715", "Se 2.096 -1.208 -3.463", "Se -2.099 -1.208 -3.462", "Se -0.002 2.423 -3.462", "Se 2.137 1.236 3.430", "Se -0.002 -2.470 3.431", "Se -2.141 1.236 3.430", "Se 2.099 -3.686 0.026", "Se 4.243 0.028 0.024", "Se -2.101 -3.687 0.026", "Se -2.145 3.662 0.026", "Se 2.143 3.663 0.025", "Se -4.244 0.028 0.026"], "at_the_reference": ["N 0.000 0.000 0.000", "Cd -0.003 -0.001 -2.181", "Cd 0.001 2.059 0.720", "Cd 1.783 -1.030 0.720", "Cd -1.783 -1.031 0.721", "Se -2.124 -1.231 3.440", "Se 0.007 2.460 3.439", "Se 2.096 -1.211 -3.470", "Se 0.000 2.421 -3.471", "Se 2.138 -1.231 3.438", "Se -2.098 -1.212 -3.472", "Se -4.241 -0.025 0.023", "Se 2.100 3.685 0.023", "Se -2.140 -3.662 0.023", "Se -2.098 3.687 0.023", "Se 4.243 -0.027 0.023", "Se 2.144 -3.661 0.023", "Cd 0.009 0.000 4.443"]}, "run_times": ["r²SCAN relaxation of the perfect crystal, in VASP (4 atoms): 225 s on 16 vCPUs (AMD EPYC).", "r²SCAN relaxation of a fault, with single points of it and of the perfect crystal, in VASP, 2 runs (16 to 28 atoms): 248 to 739 s each on 32 vCPUs (AMD EPYC).", "a search of a guest's sites and forms on the learned potential PET-MAD (192 atoms): 135 s on 16 vCPUs (AMD EPYC).", "r²SCAN runs of the wide cell without a guest, in VASP, 2 runs (192 atoms): 3,556 to 6,526 s each on 32 vCPUs (AMD EPYC).", "r²SCAN relaxation and single point of a guest at one site, in VASP, 5 runs (192 atoms): 12,005 to 16,658 s each on 32 vCPUs (AMD EPYC).", "HSE06 single points on r²SCAN's structures, in VASP, 3 runs (192 atoms): 13,143 to 17,740 s each on 32 vCPUs (AMD EPYC, Intel Xeon).", "PBEsol search for the perfect crystal's volume, in VASP (4 atoms): 29 s on 16 vCPUs (Intel Xeon).", "PBEsol single points on r²SCAN's structures, in VASP, 3 runs (192 atoms): 1,442 to 2,170 s each on 32 vCPUs (AMD EPYC)."]}